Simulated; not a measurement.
{"material": "amorphous Si₈₆Ta₁₄ oxide", "family": "silicate, aluminate and oxynitride glasses", "design": {"Al": 0, "Mg": 0, "Sr": 0, "La": 0, "Y": 0, "Sc": 0, "Ta": 14, "Ti": 0, "nitrogen": 0}, "nominal_atomic_percent": {"Si": 28.01, "Ta": 4.56, "O": 67.43}, "method": "One small cell of this glass, which a learned potential quenched from the melt. r²SCAN in the DFT code relaxed the atoms without spin, in a cell whose volume the potential had set, and HSE06 was run on the result. A gap lies between a cell's highest filled and lowest empty levels at Γ, so tail and defect states count. The formation energy is from the elements' crystals and O₂ and N₂ molecules, with no correction. The quench is many orders of magnitude faster than any real melt's, and the glass has no hydrogen or pores, so a deposited film may be denser or lighter. This composition may crystallise or unmix when it is really melted.", "check_against_measurements": "None of these values has been checked against measurements.", "atoms_in_the_cell": {"O": 54, "Si": 22, "Ta": 4}, "shows_crystalline_order": false, "formation_energy_ev_per_atom": -2.929, "r2scan_gap_ev": 4.972, "hse06_gap_ev": 6.115, "relaxation": {"converged": true, "steps": 6, "energy_change_ev": -0.143, "largest_force_left_ev_per_angstrom": 0.028}, "structure_from_the_learned_potential": {"cubic_cell_side_angstrom": 10.743, "positions_angstrom": {"O": [[7.571, 8.863, 9.856], [1.58, 4.809, 1.318], [7.753, 0.184, 6.034], [0.759, 0.667, 7.804], [9.642, 5.57, 1.349], [4.189, 2.264, 9.411], [3.172, 3.947, 7.224], [0.433, 1.479, 0.595], [7.445, 1.43, 0.053], [2.935, 9.2, 2.24], [0.653, 6.575, 7.52], [8.067, 7.324, 2.489], [3.964, 0.404, 3.806], [9.492, 0.887, 4.181], [5.772, 4.18, 6.999], [6.272, 9.335, 7.685], [8.646, 4.854, 3.562], [7.172, 3.647, 9.158], [4.225, 5.361, 5.261], [1.055, 7.234, 1.817], [9.22, 2.199, 9.019], [3.369, 6.953, 3.209], [9.829, 9.109, 3.367], [7.876, 10.011, 1.868], [6.803, 5.114, 1.734], [7.917, 5.164, 6.005], [9.621, 8.496, 0.734], [6.963, 0.993, 3.62], [6.199, 4.158, 4.04], [2.035, 4.934, 3.953], [1.806, 9.081, 7.292], [2.379, 7.101, 5.689], [9.856, 10.432, 9.716], [6.877, 6.78, 8.191], [1.34, 2.918, 9.31], [5.195, 0.419, 6.218], [9.753, 7.926, 8.906], [1.783, 2.708, 2.689], [3.025, 7.165, 8.399], [9.205, 5.344, 8.431], [4.078, 4.287, 2.332], [3.892, 5.221, 9.809], [5.961, 2.589, 1.873], [5.182, 10.507, 1.563], [0.462, 6.086, 10.11], [2.643, 0.614, 6.047], [4.227, 2.64, 5.264], [2.871, 0.845, 1.366], [3.22, 7.298, 0.465], [6.85, 1.133, 8.26], [5.156, 7.779, 9.681], [0.861, 0.276, 2.91], [0.447, 10.116, 5.388], [8.069, 2.744, 5.245]], "Si": [[6.466, 8.23, 8.853], [8.269, 5.724, 2.237], [1.427, 1.362, 1.868], [7.601, 2.088, 9.319], [3.729, 10.584, 2.295], [4.407, 4.011, 6.143], [0.452, 5.946, 0.987], [1.964, 7.477, 7.213], [8.047, 1.191, 4.788], [1.415, 10.493, 6.624], [4.012, 1.029, 5.309], [3.818, 6.861, 9.776], [2.439, 4.178, 2.559], [9.199, 8.983, 9.986], [2.988, 6.118, 4.556], [2.638, 7.66, 1.931], [10.543, 10.441, 3.957], [7.689, 4.225, 4.708], [6.505, 0.087, 7.086], [10.359, 6.434, 8.76], [5.718, 4.064, 2.465], [8.832, 8.73, 2.138]], "Ta": [[0.068, 1.374, 9.433], [3.109, 3.59, 9.074], [7.373, 5.031, 7.815], [6.713, 0.806, 1.719]]}}, "structure_relaxed_by_dft": {"cubic_cell_side_angstrom": 10.743, "positions_angstrom": {"O": [[7.603, 8.866, 9.803], [1.653, 4.818, 1.274], [7.746, 0.153, 6.002], [0.711, 0.617, 7.809], [9.685, 5.551, 1.38], [4.178, 2.445, 9.394], [3.138, 4.081, 7.265], [0.399, 1.485, 0.602], [7.415, 1.359, 0.017], [2.915, 9.211, 2.336], [0.695, 6.52, 7.533], [8.115, 7.303, 2.541], [3.915, 0.482, 3.814], [9.469, 0.9, 4.129], [5.738, 4.237, 7.034], [6.275, 9.301, 7.636], [8.679, 4.827, 3.593], [7.17, 3.615, 9.136], [4.233, 5.347, 5.231], [1.071, 7.227, 1.829], [9.195, 2.16, 8.986], [3.392, 6.924, 3.183], [9.845, 9.127, 3.338], [7.836, 9.968, 1.864], [6.852, 5.105, 1.748], [7.923, 5.131, 6.02], [9.594, 8.456, 0.736], [6.953, 1.014, 3.599], [6.238, 4.096, 4.021], [2.033, 4.932, 3.927], [1.766, 9.046, 7.263], [2.382, 7.069, 5.674], [9.876, 10.414, 9.764], [6.867, 6.766, 8.196], [1.322, 2.86, 9.301], [5.189, 0.405, 6.188], [9.812, 7.924, 8.912], [1.813, 2.715, 2.654], [3.058, 7.197, 8.382], [9.197, 5.375, 8.44], [4.112, 4.281, 2.339], [3.909, 5.296, 9.862], [5.978, 2.585, 1.821], [5.149, 10.516, 1.605], [0.485, 6.065, 10.111], [2.622, 0.599, 6.083], [4.185, 2.655, 5.357], [2.845, 0.822, 1.334], [3.209, 7.409, 0.45], [6.821, 1.109, 8.228], [5.172, 7.839, 9.688], [0.881, 0.304, 2.926], [0.409, 10.13, 5.388], [8.073, 2.714, 5.278]], "Si": [[6.478, 8.227, 8.833], [8.314, 5.705, 2.273], [1.413, 1.375, 1.847], [7.571, 2.051, 9.305], [3.689, 10.614, 2.327], [4.377, 4.046, 6.191], [0.483, 5.938, 0.988], [1.982, 7.449, 7.202], [8.036, 1.176, 4.779], [1.382, 10.473, 6.628], [3.978, 1.046, 5.342], [3.831, 6.917, 9.782], [2.468, 4.181, 2.545], [9.224, 8.966, 9.986], [2.994, 6.102, 4.534], [2.648, 7.678, 1.938], [10.535, 10.458, 3.945], [7.71, 4.19, 4.72], [6.498, 0.055, 7.047], [10.386, 6.424, 8.757], [5.752, 4.05, 2.451], [8.829, 8.717, 2.144]], "Ta": [[0.057, 1.364, 9.431], [3.043, 3.708, 9.109], [7.374, 5.016, 7.824], [6.699, 0.787, 1.718]]}}, "run_times": ["a learned potential's quench at 7 K/ps in LAMMPS, 4 melts to a run, 4 runs (399 atoms): 4,587 to 4,644 s each on 4 vCPUs (Intel Xeon).", "a learned potential's quench of 6 small cells in LAMMPS (80 atoms): 225 s on 4 vCPUs (AMD EPYC).", "r²SCAN relaxation, 6 runs (79 to 83 atoms): 28 to 91 s each on 16 vCPUs (AMD EPYC, Intel Xeon).", "r²SCAN single point, 6 runs (79 to 83 atoms): 7 to 15 s each on 16 vCPUs (AMD EPYC, Intel Xeon).", "HSE06 single point, 6 runs (79 to 83 atoms): 14 to 25 s each on 16 vCPUs (AMD EPYC, Intel Xeon)."]}